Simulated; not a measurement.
{"formula": "Li4Ra3As4", "space_group": "Immm", "property": "orbital make-up of the electronic states", "method": {"name": "r²SCAN+rVV10, with Löwdin's projections of the states", "program": "our DFT code", "known_error": "In our tests on 61 crystals, our DFT code and VASP agreed within 0.05 eV on a centre and 1 point on a share nine times in ten, but another choice of orbitals often changes a share by 10 to 60% of itself, and typically moves a centre by 0.1 eV, or by 0.3 for an early metal's d and 0.7 for a metal's p."}, "notes": ["Our DFT code projects the states on free atoms' orbitals, made orthogonal by Löwdin's method, and our own script averages over energy, so counts and shares are approximate.", "A shell's centre is the mean energy of the middle 80% of its filled states, over all its element's atoms, and its marks are the means around their 10% and 90% points. Its count includes its share of the bonds, so a formally empty shell has one too.", "Energies are from the valence-band top, and states are counted down to −17 eV. A shell may have gaps between its marks, so its centre is a mean and needn't be a level. Weight in a distant band can pull a mark far out, and the centre too.", "The shares of the highest filled and the lowest empty state are means over any states that are degenerate with them. Those within 0.3 eV can differ, since a flatter band nearby can outweigh that state.", "The rest of the states lies in shells that aren't named, such as most elements' outer s, or in no orbital, as between the atoms. Most metals' empty p shells aren't projected on, so their neighbours' counts and shares take in part of that weight.", "The empty d shell of Ra is projected on for the shares, and not for the counts.", "The d shell of Ra is wide enough to take in part of the neighbours' states, so its weight in the filled states can be too high.", "The values leave out spin–orbit coupling.", "The remaining notes are on the crystal's structure and ground state.", "Nearly all the compounds of Ra from which the hull is built are copies of like elements' compounds, so a missing competing phase is likelier than usual."], "caution": "The crystal's structure or ground state is in some doubt; see the notes after the results.", "structure": {"cell": {"a": 4.808, "b": 7.289, "c": 16.117}, "sites": [["Li", "8l", 0, 0.306, 0.3206], ["Ra", "2a", 0, 0, 0], ["Ra", "4j", 0.5, 0, 0.3689], ["As", "4h", 0, 0.1714, 0.5], ["As", "4i", 0, 0, 0.2129]], "relaxed_in": "r²SCAN+rVV10", "starting_structure": "a guess, made by putting other elements into another crystal's structure, with its cell estimated from like compounds, by learned potentials and a fit to DFT's volumes"}, "values": {"filled_shells": {"As 4s": {"electrons_per_atom": 1.8, "centre_eV": -9.49, "lower_mark_eV": -12.1, "upper_mark_eV": -8.3}, "As 4p": {"electrons_per_atom": 4.7, "centre_eV": -1.54, "lower_mark_eV": -3.5, "upper_mark_eV": -0.5}}, "shares_within_0.3_eV_of_the_valence_band_top_percent": {"As 4p": 85, "Ra 6d": 10, "the rest": 5}, "shares_within_0.3_eV_of_the_conduction_band_bottom_percent": {"Ra 6d": 51, "As 4p": 31, "As 4s": 9, "the rest": 9}, "shares_of_the_highest_filled_state_percent": {"As 4p": 94, "Ra 6d": 3, "the rest": 3}, "shares_of_the_lowest_empty_state_percent": {"Ra 6d": 51, "As 4p": 29, "As 4s": 10, "the rest": 10}}, "ground_state": {"method": "r²SCAN+rVV10", "program": "our DFT code", "energy_above_hull_meV_per_atom": 11, "magnetic_order": "none"}, "notes_on_the_results": {"notes": ["The remaining notes are on the crystal's structure and ground state.", "In r²SCAN+rVV10, a gap as narrow as this crystal's is often half the real one, or less."]}, "run_times": {"this_property": ["Our DFT code, r²SCAN+rVV10 single point with density of states, 2 runs (11 atoms, 7×7×7 k-mesh, 12×12×12 k-mesh for the density of states): 35 to 63 s each on 16 vCPUs.", "Of these, the runs added for the analysis of the shells (methods run: r²SCAN+rVV10) used 17 vCPU-minutes.", "Of these, the runs added for the analysis of the band edges (methods run: r²SCAN+rVV10) used 9.3 vCPU-minutes.", "A calculation may also rest on runs that weren't added for it."]}}